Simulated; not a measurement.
{"material": "Pmc2₁ AlGaN₂(010) [wurtzite (10-10)] on I4₁/amd YPO₄(110)", "family": "junctions of semiconductors and insulators", "design": {"substrate": "YPO4", "film": "AlGaN2", "fit": 1}, "method": "One abrupt interface between two stoichiometric slabs in vacuum, at 0 K, with the film strained to the substrate. Indices are on the axes of each space group's standard setting. Each crystal was relaxed beforehand in r²SCAN+rVV10 in VASP. The learned potential PET-MAD ranked its faces and endings, and with D3 chose the arrangement, and but for magnetic metals and some other magnets set the film's thinning and inner displacements and each slab's far face, which DFT holds as they are. r²SCAN+rVV10 in our DFT code (PAW, 480 eV, dipole correction) relaxed up to 6 Å on each side of the interface, and the same atoms of each slab alone, for up to three pairs of endings. The values are those of the pair with the highest work of separation less the cost of its two cuts, which is the potential's less what the bare slabs gain in DFT. Band edges are those of the unstrained bulk crystals in HSE06, plus any spin–orbit shift from r²SCAN in VASP, lined up by the atoms' potentials in each slab's middle, and followed to the interface along any field there.", "check_against_measurements": {"summary": "The valence offsets were compared with published measurements on 103 pairs, whatever face was measured, and the conduction offsets on 40, many of them derived from measured gaps. They were 0.91 and 0.93 eV off (root mean square). Half of the valence offsets were within 0.38 eV, but 19 missed by over 1 eV, and the worst by 3.9 eV. Sorted afterwards, those with a face that is said to be made neutral by a partly filled plane, or with a warning of a field, did no better than predicting no change, and those with a gap of over 6 eV were about 1.2 eV off. The work and the dipole are unchecked. About a fifth of the library was added after this comparison: most of its magnets, ordered alloys and semimetals, every crystal of over 24 atoms, and those with Pr, Nd or a noble gas.", "properties": {"valence offset": {"bar": "missed, with a mean error in a change of 0.92 eV, against a bar of 0.35 and 1.76 for predicting no change", "least_change_taken_as_resolved": "0.95 eV"}, "conduction offset": {"bar": "missed, with a mean error in a change of 0.70 eV, against a bar of 0.35 and 1.42 for predicting no change", "least_change_taken_as_resolved": "0.95 eV"}}}, "warnings": ["Under this face, AlGaN₂'s ordered cell has planes with unlike shares of Ga and Al, where a random alloy's are alike. So its bare levels and the values belong to this ordering and ending, and needn't be the alloy's.", "AlGaN₂ is a small ordered cell, which stands for a crystal whose mixed atoms are usually disordered. Its gap and band edges may differ from a random one's by a few tenths of an eV.", "Nothing tests how far the two crystals would react in time, or whether this interface could be grown. Other faces, endings or oxygen contents can give very different values."], "substrate": {"formula": "YPO4", "space_group": "I4_1/amd", "lattice_lengths_A": [6.861, 6.861, 6.022], "face": "(110)", "cells_in_the_ending": 1, "outer_planes_before_relaxing": "O₂, YP at 0.9 Å, O₂ at 1.7 Å, O₂ at 2.4 Å", "on_the_relaxed_bare_face": "each element's outermost atom lies at a depth of 0.0 Å for O, 0.8 Å for P and 1.0 Å for Y", "hse06_gap_eV": 7.87, "r2scan_rvv10_gap_without_spin_orbit_coupling_eV": 6.61, "spin_orbit_coupling_included": true, "bare_ionisation_energy_eV": 8.97, "bare_electron_affinity_eV": 1.1}, "film": {"formula": "AlGaN2", "space_group": "Pmc2_1", "lattice_lengths_A": [3.141, 5.435, 5.088], "face": "(010)", "cells_in_the_ending": 1, "outer_planes_before_relaxing": "GaN, AlN at 0.9 Å, AlN at 2.7 Å", "on_the_relaxed_bare_face": "each element's outermost atom lies at a depth of 0.0 Å for N, 0.2 Å for Ga and 0.9 Å for Al", "note": "The lattice lengths are the unstrained crystal's, and the bare levels the strained film's.", "hse06_gap_eV": 4.39, "r2scan_rvv10_gap_without_spin_orbit_coupling_eV": 3.55, "spin_orbit_coupling_included": true, "bare_ionisation_energy_eV": 6.76, "bare_electron_affinity_eV": 2.37}, "fit": "2 cells of AlGaN₂(010) on 1 of YPO₄(110), with [101] along [1-1-1], in 29.2 Å² and 112 atoms; the film is strained by −4.2% and −4.6% in the plane and +3.1% along its normal", "values": {"valence_offset_eV": 2.24, "conduction_offset_eV": -1.24, "work_of_separation_J_per_m2": 0.88, "shortest_distance_across_A": 1.97, "interface_dipole_eV": 0.03, "alignment": "straddling (type I), with the lower conduction edge in AlGaN₂ and the higher valence edge in AlGaN₂"}, "standard_errors": {}, "definitions": {"valence_offset_eV": "The film's valence edge less the substrate's.", "conduction_offset_eV": "The film's conduction edge less the substrate's.", "work_of_separation_J_per_m2": "The energy to part the interface into two relaxed slabs, with the film still strained.", "shortest_distance_across_A": "The shortest distance between an atom of the substrate and one of the film.", "interface_dipole_eV": "How far joining raises the film's levels against the substrate's, from where a common vacuum level puts them."}, "search": ["the learned potential PET-MAD, with D3's dispersion, relaxed 32 placings, and has a work of separation of 0.91 J/m² for this one", "YPO₄ ends, before relaxing and in one cell of its face, in O₂, YP at 0.9 Å, O₂ at 1.7 Å, O₂ at 2.4 Å", "AlGaN₂ ends, before relaxing and in one cell of its face, in GaN, AlN at 0.9 Å, AlN at 2.7 Å", "AlGaN₂'s indices are on its ordered cell's axes, and its (010) is the (10-10) face of its parent wurtzite"], "other_endings": [], "bonding": "shortest distance across 1.97 Å (Ga–O, the film's atom first); contacts within 1.17 times their covalent radii and 0.7 Å of both atoms' shortest: Ga–O 3.4 per nm² at 1.97 Å, N–Y 3.4 per nm² at 2.64 Å", "structure": {"cell_A": [[5.71, 0.0, 0.0], [-2.534, 5.117, 0.0], [0.0, 0.0, 56.0]], "symbols": "O O Y P O O O O Y P O O O O Y P O O O O Y P O O O O Y P O O O O Y P O O O O Y P O O O O Y P O O Ga N Al N N Al N Ga Ga N Al N N Al N Ga Ga N Al N N Al N Ga Ga N Al N N Al N Ga Ga N Al N N Al N Ga Ga N Al N N Al N Ga Ga N Al N N Al N Ga Ga N Al N N Al N Ga", "substrate_atoms": 48, "positions_from_the_learned_potential_A": [[4.5, 1.25, 7.47], [-1.32, 3.86, 7.46], [0.32, 5.11, 8.47], [4.44, 2.56, 8.26], [3.17, 2.28, 9.16], [0.0, 2.84, 9.17], [1.24, 0.35, 9.98], [1.93, 4.77, 9.98], [1.59, 2.56, 10.79], [5.71, 0.0, 10.82], [-0.21, 1.26, 11.67], [3.38, 3.85, 11.67], [0.53, 3.85, 12.39], [2.64, 1.26, 12.39], [-1.27, 2.56, 13.25], [2.85, 0.0, 13.25], [-0.91, 4.75, 14.1], [4.08, 0.36, 14.1], [2.82, 2.92, 14.82], [0.36, 2.19, 14.82], [-0.0, 0.0, 15.67], [1.59, 2.56, 15.67], [1.37, 3.82, 16.52], [1.81, 1.3, 16.52], [4.66, 1.3, 17.25], [-1.49, 3.82, 17.25], [2.85, 0.0, 18.1], [-1.27, 2.56, 18.1], [3.22, 2.19, 18.95], [-0.04, 2.92, 18.95], [1.23, 0.36, 19.67], [1.95, 4.75, 19.67], [1.59, 2.56, 20.52], [-0.0, 0.0, 20.52], [-0.22, 1.27, 21.37], [3.39, 3.86, 21.39], [0.54, 3.87, 22.12], [2.6, 1.27, 22.16], [-1.25, 2.56, 22.94], [2.84, 0.0, 23.0], [-0.88, 4.71, 23.89], [4.11, 0.39, 23.78], [2.95, 2.88, 24.61], [0.43, 2.02, 24.48], [5.55, 0.02, 25.45], [1.61, 2.55, 25.33], [1.25, 3.89, 25.91], [1.88, 1.35, 26.29], [0.95, 2.53, 48.3], [2.46, 1.59, 48.54], [2.08, 0.06, 47.65], [1.1, 4.2, 47.5], [1.59, 0.36, 45.81], [0.03, 1.33, 45.7], [4.48, 0.33, 44.79], [2.86, 1.34, 44.79], [0.8, 2.62, 42.94], [2.43, 1.61, 42.93], [2.08, 0.06, 41.98], [1.11, 4.19, 41.92], [1.59, 0.35, 40.21], [0.02, 1.33, 40.15], [4.49, 0.33, 39.2], [2.87, 1.34, 39.19], [0.8, 2.62, 37.34], [2.43, 1.61, 37.33], [2.08, 0.06, 36.38], [1.11, 4.19, 36.32], [1.59, 0.35, 34.6], [0.02, 1.33, 34.55], [4.49, 0.33, 33.6], [2.87, 1.34, 33.58], [0.79, 2.63, 31.72], [2.41, 1.61, 31.75], [2.11, 0.06, 30.82], [1.14, 4.21, 30.71], [1.6, 0.39, 29.05], [0.01, 1.33, 28.94], [4.57, 0.36, 27.88], [2.91, 1.26, 27.96], [2.53, 5.08, 48.3], [-1.66, 4.15, 48.54], [3.67, 2.61, 47.65], [-0.49, 1.65, 47.5], [3.18, 2.92, 45.81], [1.61, 3.89, 45.7], [0.36, 2.89, 44.79], [-1.27, 3.9, 44.79], [4.93, 0.06, 42.94], [-1.69, 4.17, 42.93], [3.67, 2.61, 41.98], [-0.47, 1.63, 41.92], [3.18, 2.91, 40.21], [1.61, 3.89, 40.15], [0.37, 2.89, 39.2], [-1.26, 3.89, 39.19], [4.93, 0.06, 37.34], [-1.69, 4.17, 37.33], [3.67, 2.61, 36.38], [-0.47, 1.63, 36.32], [3.18, 2.91, 34.6], [1.61, 3.89, 34.55], [0.37, 2.89, 33.6], [-1.26, 3.89, 33.58], [4.94, 0.05, 31.75], [-1.69, 4.15, 31.72], [3.64, 2.59, 30.8], [-0.5, 1.63, 30.74], [3.11, 2.87, 28.99], [1.61, 3.94, 28.86], [0.34, 2.89, 28.14], [-1.15, 3.81, 28.36]], "relaxed_positions_A": [[4.5, 1.25, 7.47], [-1.32, 3.86, 7.46], [0.32, 5.11, 8.47], [4.44, 2.56, 8.26], [3.17, 2.28, 9.16], [0.0, 2.84, 9.17], [1.24, 0.35, 9.98], [1.93, 4.77, 9.98], [1.59, 2.56, 10.79], [5.71, 0.0, 10.82], [-0.21, 1.26, 11.67], [3.38, 3.85, 11.67], [0.53, 3.85, 12.39], [2.64, 1.26, 12.39], [-1.27, 2.56, 13.25], [2.85, 0.0, 13.25], [-0.91, 4.75, 14.1], [4.08, 0.36, 14.1], [2.82, 2.92, 14.82], [0.36, 2.19, 14.82], [0.0, 0.0, 15.67], [1.59, 2.56, 15.67], [1.37, 3.82, 16.52], [1.81, 1.3, 16.52], [4.66, 1.3, 17.25], [-1.49, 3.82, 17.25], [2.85, 0.0, 18.1], [-1.27, 2.56, 18.1], [3.22, 2.19, 18.95], [-0.04, 2.92, 18.95], [1.23, 0.36, 19.67], [1.95, 4.75, 19.67], [1.59, 2.56, 20.52], [0.0, 0.0, 20.52], [-0.23, 1.27, 21.36], [3.39, 3.86, 21.38], [0.54, 3.87, 22.12], [2.59, 1.28, 22.15], [-1.24, 2.56, 22.94], [2.84, 0.0, 22.99], [-0.88, 4.71, 23.88], [4.12, 0.39, 23.77], [2.96, 2.87, 24.62], [0.44, 2.02, 24.47], [5.54, 0.02, 25.45], [1.61, 2.55, 25.33], [1.25, 3.89, 25.91], [1.87, 1.35, 26.3], [0.95, 2.52, 48.31], [2.46, 1.58, 48.56], [2.08, 0.05, 47.67], [1.1, 4.2, 47.52], [1.59, 0.35, 45.83], [0.03, 1.32, 45.72], [4.49, 0.32, 44.81], [2.86, 1.34, 44.81], [0.81, 2.61, 42.96], [2.44, 1.6, 42.94], [2.09, 0.05, 42.0], [1.12, 4.19, 41.94], [1.59, 0.35, 40.22], [0.02, 1.33, 40.16], [4.5, 0.32, 39.22], [2.87, 1.33, 39.2], [0.81, 2.61, 37.36], [2.44, 1.6, 37.34], [2.09, 0.05, 36.4], [1.12, 4.19, 36.34], [1.59, 0.35, 34.62], [0.02, 1.33, 34.56], [4.5, 0.32, 33.61], [2.87, 1.33, 33.6], [0.79, 2.63, 31.73], [2.41, 1.61, 31.76], [2.11, 0.05, 30.83], [1.14, 4.21, 30.72], [1.6, 0.4, 29.06], [0.01, 1.33, 28.94], [4.58, 0.35, 27.89], [2.91, 1.26, 27.97], [2.54, 5.08, 48.31], [-1.66, 4.14, 48.56], [3.67, 2.61, 47.67], [-0.48, 1.64, 47.52], [3.18, 2.91, 45.83], [1.62, 3.88, 45.72], [0.37, 2.88, 44.81], [-1.26, 3.9, 44.81], [4.93, 0.05, 42.96], [-1.69, 4.16, 42.94], [3.67, 2.61, 42.0], [-0.47, 1.63, 41.94], [3.18, 2.91, 40.22], [1.61, 3.89, 40.16], [0.38, 2.88, 39.22], [-1.25, 3.89, 39.2], [4.93, 0.05, 37.36], [-1.69, 4.16, 37.34], [3.67, 2.61, 36.4], [-0.47, 1.63, 36.34], [3.18, 2.91, 34.62], [1.61, 3.89, 34.56], [0.38, 2.88, 33.61], [-1.25, 3.89, 33.6], [4.94, 0.05, 31.76], [-1.68, 4.15, 31.73], [3.64, 2.59, 30.81], [-0.49, 1.63, 30.75], [3.11, 2.86, 29.0], [1.6, 3.94, 28.87], [0.33, 2.9, 28.13], [-1.16, 3.82, 28.36]], "largest_force_eV_per_A": 0.06}, "run_times": ["structure search with the learned potential PET-MAD and D3 (112 atoms): 199 s on 16 vCPUs (Intel Xeon).", "r²SCAN+rVV10 potentials and edges of a bulk crystal in our DFT code, 2 runs (8 to 12 atoms): 5 to 15 s each on 16 vCPUs (AMD EPYC, Intel Xeon).", "HSE06 band edges of a bulk crystal in our DFT code, 2 runs (8 to 12 atoms): 7 to 9 s each on 16 vCPUs (AMD EPYC).", "r²SCAN+rVV10 relaxation of a slab in our DFT code, 3 runs (48 to 112 atoms): 61 to 242 s each on 16 vCPUs (AMD EPYC).", "r²SCAN+rVV10 single point of a slab in our DFT code, 3 runs (48 to 112 atoms): 21 to 76 s each on 16 vCPUs (AMD EPYC, Intel Xeon)."]}